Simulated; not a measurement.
{"formula": "TaNi14Si", "space_group": "P4/mmm", "property": "plasma frequency and Fermi velocity", "method": {"name": "r²SCAN", "program": "The DFT code and BoltzTraP2 26.3.1", "known_error": "In our tests on 28 metals, its plasma frequencies missed the measured ones by 13% in the median and were mostly too high, most of all in the magnets Fe and FeSn, at 1.7 and 2.6 times the measured."}, "notes": ["BoltzTraP2 interpolated the bands from 1372 irreducible k-points. The sums over the Fermi surface are at 300 K, without spin–orbit coupling, averaged over magnetic domains. The plasma frequency is Drude's, unscreened. All electrons are taken to have one mean free path λ, which isn't calculated. Correlations that make electrons heavier are left out.", "These are the figures of the magnetic order that is given, and can change much with that order.", "The remaining notes are on the crystal's structure and ground state.", "r²SCAN can give a metal moments that are too large, or that the real one lacks, and can choose the wrong order."], "caution": "The crystal's structure or ground state is in some doubt; see the notes after the results.", "structure": {"cell": {"a": 4.999, "c": 6.982}, "sites": [["Ta", "1a", 0, 0, 0], ["Ni", "1b", 0, 0, 0.5], ["Ni", "1d", 0.5, 0.5, 0.5], ["Ni", "2e", 0, 0.5, 0.5], ["Ni", "2f", 0, 0.5, 0], ["Ni", "8r", 0.2553, 0.2553, 0.253], ["Si", "1c", 0.5, 0.5, 0]], "relaxed_in": "r²SCAN", "starting_structure": "a guess, made by putting other elements into a known structure and scaling its cell"}, "values": {"plasma_frequency_eV": 2.86, "rms_fermi_velocity_1e5_m_per_s": 2.03, "resistivity_times_mean_free_path_1e-16_ohm_m2": 15.6, "lowest_plasma_frequency_eV": 2.54, "highest_plasma_frequency_eV": 3.01, "resistivity_times_mean_free_path_along_best_axis_1e-16_ohm_m2": 14.4, "resistivity_times_mean_free_path_along_worst_axis_1e-16_ohm_m2": 18.6, "spin_polarisation_of_current_percent": 33}, "ground_state": {"method": "r²SCAN", "program": "dft", "energy_above_hull_meV_per_atom": 53, "magnetic_order": "ferromagnetic", "kind_of_order_is_decided_in_this_method": false}, "notes_on_the_results": {"notes": ["The plasma frequency is 3.01 eV in the ab plane and 2.54 along c, with a root mean square of 2.86.", "The resistivity times λ is 14.4 × 10⁻¹⁶ Ω m² in the ab plane and 18.6 along c, with a harmonic mean of 15.6.", "The mean plasma frequency is 2.33 eV for the majority spin and 1.66 eV for the minority spin, which add in squares. In these sums the two spins have 0.18 and 0.65 states per eV and atom, with root-mean-square velocities of 3.60 and 1.33 × 10⁵ m/s. With one relaxation time, the current's spin polarisation is 33%, in favour of the majority spin.", "The remaining notes are on the crystal's structure and ground state.", "The magnetic order is undecided, since the lowest states are too close to rank with confidence.", "The search for the ground state has two passes, and its times and messages cover both. That descent is used where it ends clearly lower. The competing phases had no such descent, so a magnetic one may have a lower state too, which would raise the crystal against it.", "The filling of the orbitals can lower the symmetry, and so split sites and k-points that would be equivalent. The space group, polarity and names of k-points here are those of the structure with any slight distortion averaged out. To within 0.01 Å, the relaxed atoms themselves have the space group Pmmm."]}, "run_times": {"this_property": ["r²SCAN single point with band energies, 7 runs (16 atoms, 1,232 k-points, spin-polarised): from 4.8 min to 7.6 min (both of those: bands at 160 k-points) on 4 vCPUs (Intel Xeon), summing to 44 min.", "r²SCAN single point with band energies, 8 runs (16 atoms, 1,232 k-points, spin-polarised): from 1.8 min to 17 min (both of those: bands at 274 k-points) on 16 vCPUs (Intel Xeon), summing to 36 min.", "BoltzTraP2, band interpolation and Boltzmann transport, 4 runs (16 atoms, 22 bands): from 6 s (84 irreducible k-points) to 25 s (1,372 irreducible k-points) on 4 vCPUs (AMD EPYC), summing to 46 s.", "Together these used 12 vCPU-hours."]}}